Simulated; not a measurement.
{"material": "P6₃/mmc Hf(0001) on P-3m1 HfS₂(0001)", "family": "metals on semiconductors and insulators", "design": {"substrate": "HfS2", "film": "Hf", "fit": 1}, "method": "One abrupt interface between two stoichiometric slabs in vacuum, at 0 K, with the film strained to the substrate. Indices are on the axes of each space group's standard setting. Each crystal was relaxed beforehand in r²SCAN+rVV10 in VASP. The learned potential PET-MAD ranked its faces and endings, and with D3 chose the arrangement, and but for magnetic metals and some other magnets set the film's thinning and inner displacements and each slab's far face, which DFT holds as they are. r²SCAN+rVV10 in our DFT code (PAW, 480 eV, dipole correction) relaxed up to 6 Å on each side of the interface, and the same atoms of each slab alone, for up to three pairs of endings. The values are those of the pair with the highest work of separation less the cost of its two cuts, which is the potential's less what the bare slabs gain in DFT. Band edges are those of the unstrained bulk crystals in HSE06, plus any spin–orbit shift from r²SCAN in VASP, lined up by the atoms' potentials in each slab's middle, and followed to the interface along any field there.", "check_against_measurements": {"summary": "The barriers were compared with published measurements on 249 pairs, whatever face was measured and with a pair's two barriers related by its measured gap, and were 0.45 eV off for electrons and 0.53 for holes (root mean square), with the largest misses on wide gaps. Their differences between two substrates under one metal beat predicting none, though for electrons only narrowly without the gaps of over 5 eV, but those between two metals on one substrate didn't: they were 0.44 eV off against 0.38, though 70% of those measured at 0.2 eV or more had the right sign. The works were compared with those of 62 pairs, mostly from liquid drops on ceramics or glass and then raised by 28% (the median by which the solid metals' calculated surface energies exceed their liquids' measured surface tensions), and were 0.76 J/m² too high on average, most of all on nitrides, SiC and diamond, and their differences were worse than predicting none (1.04 against 0.54 J/m²). The dipole is unchecked. Where two metals' barriers were calculated to differ by 0.65 eV or more, the measured difference was typically a third of that, so a ranking of metals is the calculation's, and may not hold in real contacts. The 25 electron barriers that were calculated at 0.6 eV or less, with 1.5 eV or more for holes, were 0.5 eV too low on average. About a fifth of the library was added after this comparison: most of its magnets, ordered alloys and semimetals, every crystal of over 24 atoms, and those with Pr, Nd or a noble gas. Eleven electron barriers with those metals, seven of them Cr's, were then 0.77 eV off, or 0.43 without Cr on BN, which was 2.2 eV too low. Three more were stopped unfinished.", "properties": {"electron barrier": {"bar": "missed, with an error in a change of substrate of 0.63 eV, against a bar of 0.40 and 1.31 for predicting no change", "least_change_taken_as_resolved": "0.65 eV"}, "hole barrier": {"bar": "missed, with an error in a change of substrate of 0.80 eV, against a bar of 0.40 and 1.71 for predicting no change", "least_change_taken_as_resolved": "0.8 eV"}}, "failed": {"a barrier's change between two metals on one substrate": "an error of 0.44 eV, against a bar of 0.40 and 0.38 for predicting no change", "work of separation": "an error in a change of 1.04 J/m², against a bar of 0.45 and 0.54 for predicting no change"}}, "known_limit": "Against measurements of liquid metals on crystals with a gap, this method's works of separation did worse than predicting no change. They are those of ideal, clean faces, and can be many times the measured ones, above all on diamond, SiC and nitrides.", "warnings": ["Nothing tests how far the two crystals would react in time, or whether this interface could be grown. Other faces, endings or oxygen contents can give very different values."], "caution": "Some of these results are doubtful; see the notes after them.", "substrate": {"formula": "HfS2", "space_group": "P-3m1", "lattice_lengths_A": [3.63, 3.63, 5.885], "face": "(0001)", "cells_in_the_ending": 1, "outer_planes_before_relaxing": "S, Hf at 1.4 Å, S at 2.9 Å", "on_the_relaxed_bare_face": "each element's outermost atom lies at a depth of 0.0 Å for S and 1.4 Å for Hf", "hse06_gap_eV": 1.85, "r2scan_rvv10_gap_without_spin_orbit_coupling_eV": 1.33, "spin_orbit_coupling_included": true, "bare_ionisation_energy_eV": 6.81, "bare_electron_affinity_eV": 4.96}, "film": {"formula": "Hf", "space_group": "P6_3/mmc", "lattice_lengths_A": [3.183, 3.183, 5.022], "face": "(0001)", "cells_in_the_ending": 1, "outer_planes_before_relaxing": "Hf, Hf at 2.5 Å", "note": "The lattice lengths are the unstrained crystal's, and the bare levels the strained film's.", "bare_work_function_eV": 4.67}, "fit": "4 cells of Hf(0001) on 3 of HfS₂(0001), with [2-1-10] along [1-100], in 34.2 Å² and 56 atoms; the film is strained by −1.2% and −1.2% in the plane and +0.5% along its normal", "values": {"electron_barrier_eV": 0.22, "hole_barrier_eV": 1.63, "work_of_separation_J_per_m2": 1.93, "shortest_distance_across_A": 2.45, "interface_dipole_eV": -0.51}, "standard_errors": {"electron_barrier_eV": 0.2, "hole_barrier_eV": 0.2, "interface_dipole_eV": 0.2}, "definitions": {"electron_barrier_eV": "The substrate's conduction edge less the Fermi level.", "hole_barrier_eV": "The Fermi level less the substrate's valence edge.", "work_of_separation_J_per_m2": "The energy to part the interface into two relaxed slabs, with the film still strained.", "shortest_distance_across_A": "The shortest distance between an atom of the substrate and one of the film.", "interface_dipole_eV": "How far joining raises the film's levels against the substrate's, from where a common vacuum level puts them.", "standard_errors": "Rough allowances for tied endings, a field in a slab, charge in r²SCAN's bands or a semimetal's gap on the k-mesh. They aren't statistical, and leave out the method's own error."}, "search": ["the learned potential PET-MAD, with D3's dispersion, relaxed 32 placings, and has a work of separation of 2.16 J/m² for this one", "HfS₂ ends, before relaxing and in one cell of its face, in S, Hf at 1.4 Å, S at 2.9 Å", "Hf ends, before relaxing and in one cell of its face, in Hf, Hf at 2.5 Å"], "other_endings": [], "bonding": "shortest distance across 2.45 Å (Hf–S, the film's atom first); contacts within 1.17 times their covalent radii and 0.7 Å of both atoms' shortest: Hf–S 20.4 per nm² at 2.45–2.71 Å", "structure": {"cell_A": [[0.0, 6.287, 0.0], [-5.445, -3.144, 0.0], [0.0, 0.0, 46.08]], "symbols": "S Hf S S Hf S S Hf S S Hf S S Hf S S Hf S S Hf S S Hf S S Hf S S Hf S S Hf S S Hf S Hf Hf Hf Hf Hf Hf Hf Hf Hf Hf Hf Hf Hf Hf Hf Hf Hf Hf Hf Hf", "substrate_atoms": 36, "positions_from_the_learned_potential_A": [[-1.82, 1.04, 6.71], [-3.64, -0.01, 8.15], [-3.63, 2.09, 9.58], [-1.81, 1.05, 12.59], [-3.63, 0.0, 14.03], [-3.63, 2.1, 15.47], [-1.81, 1.05, 18.48], [-3.63, 0.0, 19.91], [-3.63, 2.1, 21.35], [-1.89, 1.02, 24.29], [-3.63, 0.01, 25.92], [-3.61, 2.29, 27.06], [-3.63, 4.18, 6.71], [-0.01, 6.27, 8.15], [-0.0, 2.09, 9.58], [-3.63, -2.1, 12.59], [0.0, 0.0, 14.03], [-5.44, -1.05, 15.47], [-3.63, -2.1, 18.48], [0.0, 0.0, 19.91], [-5.44, -1.05, 21.35], [-3.65, -2.0, 24.32], [-0.05, 0.02, 25.6], [-0.09, 2.0, 27.3], [-0.0, 4.18, 6.71], [-1.82, 3.13, 8.15], [-1.82, 5.23, 9.58], [-0.0, 4.19, 12.59], [-1.81, 3.14, 14.03], [-1.81, 5.24, 15.47], [-0.0, 4.19, 18.48], [-1.81, 3.14, 19.91], [-1.81, 5.24, 21.35], [-5.36, 1.04, 24.3], [-1.78, 3.17, 25.56], [-1.76, 5.12, 27.29], [-0.97, 0.34, 39.37], [-1.87, 1.92, 36.93], [-0.96, 0.36, 34.36], [-1.85, 1.93, 31.83], [-0.97, 0.37, 29.26], [-0.97, 3.49, 39.37], [-1.87, 5.07, 36.93], [-0.96, 3.5, 34.36], [-1.87, 5.09, 31.79], [-0.96, 3.5, 29.29], [-3.69, -1.23, 39.37], [-4.59, 0.35, 36.93], [-3.68, -1.21, 34.36], [-4.62, 0.32, 31.85], [-3.68, -1.18, 29.22], [-3.69, 1.92, 39.37], [-4.59, 3.5, 36.93], [-3.68, 1.93, 34.36], [-4.6, 3.52, 31.8], [-3.71, 1.82, 29.46]], "relaxed_positions_A": [[-1.82, 1.04, 6.71], [-3.64, -0.01, 8.15], [-3.63, 2.09, 9.58], [-1.81, 1.05, 12.59], [-3.63, 0.0, 14.03], [-3.63, 2.1, 15.47], [-1.81, 1.05, 18.48], [-3.63, 0.0, 19.91], [-3.63, 2.1, 21.35], [-1.91, 1.0, 24.34], [-3.67, 0.07, 26.08], [-3.59, 2.38, 27.1], [-3.63, 4.18, 6.71], [-0.01, 6.27, 8.15], [-0.0, 2.09, 9.58], [-3.63, -2.1, 12.59], [0.0, 0.0, 14.03], [-5.44, -1.05, 15.47], [-3.63, -2.1, 18.48], [0.0, 0.0, 19.91], [-5.44, -1.05, 21.35], [-3.64, -1.96, 24.34], [-0.0, 0.04, 25.6], [-0.12, 1.97, 27.33], [-0.0, 4.18, 6.71], [-1.82, 3.13, 8.15], [-1.82, 5.23, 9.58], [0.0, 4.19, 12.59], [-1.81, 3.14, 14.03], [-1.81, 5.24, 15.47], [0.0, 4.19, 18.48], [-1.81, 3.14, 19.91], [-1.81, 5.24, 21.35], [-5.35, 1.05, 24.34], [-1.8, 3.15, 25.55], [-1.77, 5.09, 27.3], [-0.97, 0.31, 39.35], [-1.88, 1.89, 36.92], [-0.97, 0.33, 34.35], [-1.84, 1.91, 31.8], [-0.95, 0.34, 29.23], [-0.97, 3.45, 39.35], [-1.88, 5.03, 36.92], [-0.97, 3.47, 34.35], [-1.86, 5.07, 31.76], [-0.93, 3.52, 29.28], [-3.7, -1.26, 39.35], [-4.6, 0.32, 36.92], [-3.69, -1.25, 34.35], [-4.62, 0.28, 31.86], [-3.67, -1.18, 29.23], [-3.7, 1.88, 39.35], [-4.6, 3.46, 36.92], [-3.69, 1.9, 34.35], [-4.6, 3.5, 31.78], [-3.75, 1.79, 29.47]], "largest_force_eV_per_A": 0.031}, "notes_on_the_results": {"warnings": ["The Fermi level has reached r²SCAN's own conduction band, whose carriers hold it back, so the barriers are less sure. The edges are read just behind the relaxed atoms."]}, "run_times": ["structure search with the learned potential PET-MAD and D3 (56 atoms): 98 s on 16 vCPUs (AMD EPYC).", "r²SCAN+rVV10 potentials and edges of a bulk crystal in our DFT code (3 atoms): 5 s on 16 vCPUs (AMD EPYC).", "HSE06 band edges of a bulk crystal in our DFT code (3 atoms): 8 s on 16 vCPUs (AMD EPYC).", "r²SCAN+rVV10 relaxation of a slab in our DFT code, 3 runs (20 to 56 atoms): 23 to 319 s each on 16 vCPUs (AMD EPYC, Intel Xeon).", "r²SCAN+rVV10 single point of a slab in our DFT code, 3 runs (20 to 56 atoms): 83 to 177 s each on 16 vCPUs (AMD EPYC, Intel Xeon)."]}